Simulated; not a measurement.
{"series": "Adsorption of the radicals CH3, NH2, OH and F on fluorinated bixbyite In₂O₃(111), with 10.1 F per nm²", "what_changes": "the element", "about": "These values are gathered from the members' own records, and the series may have further members that aren't given here. A pair of members is compared in the methods that have both. The methods disagree on it if two put it in opposite orders, each by more than any stated margin, and it's otherwise too close to tell if one is within that margin. Signs are counted likewise. A percentage is null where the mean size is within the margin. Agreement between methods doesn't show that they're right.", "quantities": [{"quantity": "adsorption energy, in eV", "methods_and_checks": ["Plane-wave PAW DFT, with one adsorbate in a periodic slab's cell. A learned potential proposed the poses, r²SCAN+rVV10 relaxed the best, and the other functionals took its lowest structure, which they relaxed again on metals and left as it was elsewhere, so another form may be lower in them. Each value is for the lowest structure found in which the adsorbate stays whole, counted from the clean slab and the free adsorbate, and is negative for binding. A member that reacted in every start, or in effect in its lowest structure, is missing. Reactions weren't searched for and no barrier was calculated, so a member with no remark on a lower product may be only metastable too. Members can also differ in their cell, as each one's coverage shows, and unlike surfaces in their slab's thickness and in how fully they're ended."], "members": [{"member": "NH2", "note": "0.6 per nm²; N bonded to the surface's O at 1.45 Å, with 1 In–O bond of the slab opened; on a denser k-mesh than usual; this state may have a partly filled band, so its energy may depend more than usual on the coverage; its class is unchecked against measurements; its own record has a doubt", "r²SCAN+rVV10": -1.28, "rev-vdW-DF2": -1.75, "RPBE-D3": -1.4}, {"member": "OH", "note": "0.6 per nm²; O bonded to the surface's In at 2.22 Å, hydrogen-bonded, with 1 In–O bond of the slab opened; its class is unchecked against measurements", "r²SCAN+rVV10": -1.22, "rev-vdW-DF2": -1.09, "RPBE-D3": -0.89, "HSE06-D3": -1.05, "ωB97M-V": -1.14}, {"member": "F", "note": "0.6 per nm²; F bonded to the surface's In at 2.07 Å, with 1 In–O bond of the slab opened; its class is unchecked against measurements; its own record has a doubt", "r²SCAN+rVV10": -1.88, "rev-vdW-DF2": -1.99, "RPBE-D3": -1.72, "HSE06-D3": -1.33}], "agreement": {"margin": 0.05, "all methods": {"on_each_member's_sign": {"agree": 3, "disagree": 0}, "on_each_pair's_order": {"agree": 3, "disagree": 0}}, "rev-vdW-DF2 against r²SCAN+rVV10": {"on_each_member's_sign": {"agree": 3, "disagree": 0}, "on_each_pair's_order": {"agree": 3, "disagree": 0}, "mean_difference": -0.15, "mean_absolute_difference_as_percent_of_the_mean_size": 16.2, "mean_absolute_difference_in_changes_between_members_as_percent_of_their_mean_size": 90.9}, "RPBE-D3 against r²SCAN+rVV10": {"on_each_member's_sign": {"agree": 3, "disagree": 0}, "on_each_pair's_order": {"agree": 3, "disagree": 0}, "mean_difference": 0.123, "mean_absolute_difference_as_percent_of_the_mean_size": 13.9, "mean_absolute_difference_in_changes_between_members_as_percent_of_their_mean_size": 68.2}, "HSE06-D3 against r²SCAN+rVV10": {"on_each_member's_sign": {"agree": 2, "disagree": 0}, "on_each_pair's_order": {"agree": 1, "disagree": 0}, "mean_difference": 0.36, "mean_absolute_difference_as_percent_of_the_mean_size": 23.2, "mean_absolute_difference_in_changes_between_members_as_percent_of_their_mean_size": 57.6}}}]}